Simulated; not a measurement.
{"material": "amorphous Y₄₃Si₄₁Al₁₆ oxide", "family": "silicate, aluminate and oxynitride glasses", "design": {"Al": 16, "Mg": 0, "Sr": 0, "La": 0, "Y": 43, "Sc": 0, "Ta": 0, "Ti": 0, "nitrogen": 0}, "nominal_atomic_percent": {"Y": 15.9, "Si": 15.16, "Al": 5.92, "O": 63.03}, "method": "One small cell of this glass, which a learned potential quenched from the melt. r²SCAN in the DFT code relaxed the atoms without spin, in a cell whose volume the potential had set, and HSE06 was run on the result. A gap lies between a cell's highest filled and lowest empty levels at Γ, so tail and defect states count. The formation energy is from the elements' crystals and O₂ and N₂ molecules, with no correction. The quench is many orders of magnitude faster than any real melt's, and the glass has no hydrogen or pores, so a deposited film may be denser or lighter. This composition may crystallise or unmix when it is really melted.", "check_against_measurements": "None of these values has been checked against measurements.", "atoms_in_the_cell": {"Al": 5, "O": 51, "Si": 12, "Y": 13}, "shows_crystalline_order": false, "formation_energy_ev_per_atom": -3.347, "r2scan_gap_ev": 4.772, "hse06_gap_ev": 5.857, "relaxation": {"converged": true, "steps": 5, "energy_change_ev": -0.077, "largest_force_left_ev_per_angstrom": 0.05}, "structure_from_the_learned_potential": {"cubic_cell_side_angstrom": 10.269, "positions_angstrom": {"Al": [[3.015, 0.246, 3.365], [0.165, 6.592, 4.528], [4.144, 0.371, 0.484], [8.566, 1.979, 8.952], [6.168, 9.96, 9.122]], "O": [[6.523, 4.824, 0.432], [6.236, 6.563, 5.963], [9.176, 2.014, 0.369], [2.676, 9.017, 4.207], [9.582, 9.851, 6.707], [6.094, 1.247, 5.914], [9.247, 5.536, 5.261], [2.707, 4.536, 10.054], [5.969, 9.351, 7.358], [7.494, 3.324, 8.6], [3.63, 8.437, 6.563], [5.881, 3.887, 5.048], [8.966, 6.953, 0.257], [9.927, 9.58, 1.559], [3.58, 7.128, 9.81], [3.022, 1.844, 0.212], [2.598, 6.845, 1.87], [4.94, 8.143, 1.573], [6.015, 0.387, 0.527], [8.634, 0.023, 3.904], [8.457, 3.812, 2.26], [6.154, 8.674, 4.411], [8.943, 5.94, 8.117], [6.288, 6.166, 3.219], [7.776, 0.416, 8.76], [9.781, 4.487, 10.21], [3.25, 2.817, 6.707], [8.168, 2.898, 5.492], [4.119, 6.754, 4.626], [0.695, 3.132, 1.869], [1.033, 6.394, 9.306], [2.786, 9.402, 0.785], [5.872, 5.24, 8.099], [6.59, 2.007, 3.45], [10.017, 1.896, 7.992], [6.653, 8.235, 9.531], [4.217, 3.732, 1.664], [4.26, 0.608, 2.296], [4.379, 10.261, 9.005], [0.89, 2.301, 5.175], [1.594, 7.011, 5.454], [1.724, 0.284, 6.925], [7.772, 8.595, 2.07], [4.958, 3.157, 9.397], [0.382, 9.979, 9.226], [3.219, 5.843, 7.739], [0.54, 5.428, 3.309], [2.865, 3.929, 4.424], [3.285, 1.222, 4.798], [9.904, 8.149, 3.885], [1.397, 0.675, 2.975]], "Si": [[0.333, 0.401, 7.748], [6.672, 2.444, 5.025], [3.731, 3.294, 0.174], [9.724, 5.946, 9.499], [9.102, 9.111, 2.857], [5.783, 7.088, 4.479], [9.544, 3.432, 1.118], [2.487, 2.576, 5.278], [6.248, 4.151, 9.245], [2.962, 7.809, 5.241], [3.425, 7.917, 1.046], [2.564, 5.955, 9.19]], "Y": [[7.769, 4.966, 6.663], [4.159, 4.74, 6.136], [7.495, 9.806, 6.008], [6.26, 10.195, 2.649], [5.102, 7.44, 7.954], [1.033, 0.895, 0.883], [4.012, 0.43, 6.911], [6.221, 4.008, 2.583], [8.836, 9.044, 10.012], [6.727, 6.969, 1.061], [2.3, 4.827, 2.395], [9.785, 3.673, 4.12], [0.646, 10.231, 4.899]]}}, "structure_relaxed_by_dft": {"cubic_cell_side_angstrom": 10.269, "positions_angstrom": {"Al": [[3.022, 0.241, 3.345], [0.174, 6.588, 4.502], [4.167, 0.379, 0.494], [8.561, 1.964, 8.941], [6.171, 9.963, 9.115]], "O": [[6.525, 4.826, 0.433], [6.221, 6.58, 5.974], [9.158, 1.991, 0.363], [2.654, 9.017, 4.198], [9.586, 9.862, 6.687], [6.075, 1.278, 5.967], [9.237, 5.549, 5.244], [2.724, 4.545, 10.09], [5.967, 9.339, 7.348], [7.492, 3.323, 8.596], [3.633, 8.431, 6.547], [5.865, 3.901, 5.084], [8.972, 6.923, 0.271], [9.933, 9.582, 1.544], [3.593, 7.128, 9.83], [3.035, 1.849, 0.216], [2.593, 6.863, 1.905], [4.945, 8.158, 1.598], [6.034, 0.403, 0.52], [8.64, 0.022, 3.882], [8.442, 3.79, 2.255], [6.152, 8.684, 4.399], [8.962, 5.957, 8.119], [6.294, 6.164, 3.244], [7.777, 0.4, 8.732], [9.747, 4.456, 10.189], [3.245, 2.827, 6.689], [8.149, 2.912, 5.508], [4.114, 6.762, 4.6], [0.676, 3.113, 1.859], [1.032, 6.379, 9.335], [2.805, 9.412, 0.809], [5.892, 5.25, 8.109], [6.569, 2.022, 3.491], [10.007, 1.894, 7.978], [6.634, 8.234, 9.54], [4.235, 3.713, 1.674], [4.286, 0.624, 2.302], [4.386, 10.26, 9.014], [0.901, 2.301, 5.145], [1.606, 6.982, 5.434], [1.721, 0.302, 6.933], [7.775, 8.599, 2.056], [4.97, 3.168, 9.401], [0.375, 9.968, 9.213], [3.212, 5.837, 7.754], [0.521, 5.408, 3.29], [2.862, 3.931, 4.412], [3.268, 1.205, 4.799], [9.923, 8.154, 3.87], [1.41, 0.672, 2.949]], "Si": [[0.325, 0.403, 7.747], [6.651, 2.47, 5.055], [3.749, 3.294, 0.183], [9.723, 5.923, 9.509], [9.109, 9.104, 2.845], [5.775, 7.104, 4.485], [9.526, 3.405, 1.11], [2.495, 2.573, 5.261], [6.259, 4.159, 9.247], [2.959, 7.806, 5.221], [3.43, 7.922, 1.072], [2.574, 5.955, 9.212]], "Y": [[7.772, 4.977, 6.666], [4.118, 4.751, 6.124], [7.496, 9.846, 6.024], [6.283, 10.212, 2.632], [5.102, 7.435, 7.955], [1.04, 0.885, 0.873], [4.005, 0.407, 6.914], [6.216, 3.998, 2.591], [8.85, 9.014, 9.999], [6.73, 6.965, 1.073], [2.282, 4.825, 2.372], [9.767, 3.665, 4.118], [0.678, 10.25, 4.906]]}}, "run_times": ["a learned potential's quench at 7 K/ps in LAMMPS, 4 melts to a run, 4 runs (403 atoms): 2,649 to 4,757 s each on 4 vCPUs (AMD EPYC, Intel Xeon).", "a learned potential's quench of 6 small cells in LAMMPS (81 atoms): 283 s on 4 vCPUs (AMD EPYC).", "r²SCAN relaxation, 6 runs (79 to 81 atoms): 26 to 73 s each on 16 vCPUs (AMD EPYC, Intel Xeon).", "r²SCAN single point, 6 runs (79 to 81 atoms): 6 to 20 s each on 16 vCPUs (AMD EPYC, Intel Xeon).", "HSE06 single point, 6 runs (79 to 81 atoms): 12 to 41 s each on 16 vCPUs (AMD EPYC, Intel Xeon)."]}